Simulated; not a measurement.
{"reaction": "RuF5 + SiH3N(CH3)2 → Ru(N(CH3)2)F4 + SiH3F", "what": "Exchange of ligands in the gas: F on Ru changes places with N(CH3)2 on the Si of SiH3N(CH3)2.", "about": "One reaction of two uncharged molecules in the gas. The first is a precursor for atomic layer or chemical vapour deposition, a fragment of one or the product of its earlier exchanges, and the other a co-reactant, etchant, by-product or radical that it may meet. Such reactions run where doses overlap, and are only analogues of those on a surface. The reaction was listed by rule, so the same pair may react faster in another way, and its molecules may never have been made. Each is taken as a monomer, though some, such as BH3 and many of Al's, dimerise. Formulas show which atoms are joined, and no multiple bonds.", "method": {"program": "PySCF 2.15.1, in Gaussian basis sets with density fitting. Elements beyond Kr have scalar-relativistic core potentials, and lighter ones no relativity.", "search": "The learned potential OrbMol-v2 searched each molecule's shapes, conformers and spins. It sought the path from random guesses with the bonds half made, and by drawing the free molecules together, and followed each saddle down on both sides. Isomers of one complex are taken to interconvert freely.", "structures": "The lowest few forms of each molecule and the lowest path's saddles were relaxed in ωB97X-D3(BJ), in def2-TZVP with def2-SVP on C and H. So were that path's intermediates, and the reactants' complex and the deepest one where the potential binds them by over 34 kJ/mol, in one whole spin. That functional also gave the harmonic vibrations (by finite differences), the dipoles, the Mayer bond orders and the Hirshfeld charges, whose free atoms are spherical, spin-restricted Hartree–Fock ones.", "energies": "Single points on those structures in def2-TZVPD, with no counterpoise correction. ωB97M-V is the main method, and each molecule has the spin that is lowest in it. Open shells are unrestricted, and so is a singlet saddle, pair's complex or molecule with a partly filled d shell, where ωB97X-D3(BJ) finds that lower. Those states were tested for stability only in that functional, from which the others start. The d⁰ molecules of Cr, Ru and Os were tested too, unless a doubt says otherwise, but are taken as open shells only where all four functionals prefer that by 8 kJ/mol or more, since exact exchange favours it. Other singlet molecules are restricted and untested. r²SCAN has no exact exchange, and usually puts barriers too low. Spin–orbit coupling is left out, but for the levels of free O, OH and halogen atoms, which are from separate first-order PBE0 runs in our DFT code.", "CCSD(T)": "On restricted Hartree–Fock orbitals with a frozen core, in def2-TZVPP, plus MP2's change on going to def2-QZVPP. It isn't extrapolated to a complete basis. Transition metals' outer s and p shells, and the d shells of Ga to Br and In to I, are correlated in these valence bases with no counterpoise correction, which overbinds their saddles and complexes (by up to 26 kJ/mol, or 39%, in a few tests in MP2).", "thermal_terms": "Ideal gases at 1 bar, of rigid rotors with unscaled harmonic vibrations, each in one conformer. The entropy of modes under about 100 cm⁻¹ is damped by Grimme's formula. All the methods share these terms.", "rates": "Transition-state theory from the free reactants over each saddle, with Eckart's tunnelling. That is in series with their meeting, as hard spheres 5 Å across, and with the products' parting, by detailed balance with such a meeting (or for a single product, with its falling apart at kT/h). They're forward rates, in the limit of high pressure, with any complex in a steady state. An error of 10 kJ/mol changes one eightfold at 300 °C. The shared entropies' error can be tenfold too, and isn't in the spread."}, "known_errors": ["Against measurements on small molecules, ωB97M-V missed three of our five marks. Its reaction enthalpies are off by 7 kJ/mol on average (8%) in 27 cases with no transition metal, which passed, and by 20 (24%) in 14 with one, which missed. Its 16 rates of abstraction are off threefold on average, which passed. Its 12 other rates are off twentyfold, and their changes between like cases by 106%, which missed. The worst are its only two of transition metals: Ti(NMe2)4 with NH3 is ten million times too slow, for no known reason, and Fe(CO)4 with H2, which changes spin, 20,000 times too fast. Its 20 activation energies are off by 7 kJ/mol (42%), which missed. In that order CCSD(T), which lacks that Ti case, is off by 6%, 16%, elevenfold, eightfold and 21%. Four more cases have no calculated rate. Nearly all the rates are of silanes and germanes, and none is of Mo, W, Ru, Rh or Ir, nor of an exchange between centres, a silylation, an addition to an oxo or a transfer of O.", "In 47 random cases with a rate, most of them small, a separate search from other random starts gave one over ten times higher in 1 (2%), by 300,000 times, and over ten times lower in 2.", "DFT refines only the potential's lowest saddle for a stage, unless that fails. "], "molecules": {"RuF5": {"spin": "quartet", "reacting_bonds": ["Ru–F 1.83 Å, order 0.89"], "charges_e": ["Ru +1.02"], "dipole_D": 0.68, "symmetry_number": 4}, "SiH3N(CH3)2": {"spin": "singlet", "reacting_bonds": ["Si–N 1.72 Å, order 1.11"], "charges_e": ["Si +0.34"], "dipole_D": 1.06, "symmetry_number": 1}, "Ru(N(CH3)2)F4": {"spin": "doublet", "other_spins_over_it_kJ_mol": {"quartet": {"ωB97M-V": 20.4, "PW6B95-D3(BJ)": 18.1, "PBE0-D3(BJ)": 14.0, "r²SCAN-D4": 4.0}}, "reacting_bonds": ["Ru–N 1.77 Å, order 1.42"], "charges_e": ["Ru +0.84"], "dipole_D": 6.29, "symmetry_number": 2}, "SiH3F": {"spin": "singlet", "reacting_bonds": ["Si–F 1.61 Å, order 1.06"], "charges_e": ["Si +0.43"], "dipole_D": 1.32, "symmetry_number": 3}}, "reaction_enthalpy_at_298_K_kJ_mol": {"ωB97M-V": -231.8, "PW6B95-D3(BJ)": -236.1, "PBE0-D3(BJ)": -220.1, "r²SCAN-D4": -202.0, "CCSD(T)": -260.6, "range": "58.6 kJ/mol, 25% of their mean size", "signs": "agree"}, "of_which_zero_point_kJ_mol": 1.0, "reaction_entropy_at_298_K_J_mol_K": -22.0, "ωB97M-V_reaction_free_energy_at_1_bar_kJ_mol": {"100 °C": -223.1, "200 °C": -220.1, "300 °C": -217.0, "400 °C": -213.8}, "paths": [{"whole_spin": "doublet", "tries": 176, "path": "The lowest found, which DFT didn't confirm whole, so it has no rate. A lower one may exist.", "stages": [{"no_saddle_in_DFT": "The potential has one between the reactants' complex and the products' complex. DFT converged one from it, but its descents didn't reach those minima.", "electronic_energy_of_the_potentials_saddle_over_the_free_reactants_kJ_mol": {"ωB97M-V": -90.0, "PW6B95-D3(BJ)": -95.1, "PBE0-D3(BJ)": -72.0, "r²SCAN-D4": -75.8, "range": "23.1 kJ/mol, 28% of their mean size", "signs": "agree"}}]}, {"whole_spin": "quartet", "tries": 152, "path": "The lowest found. A lower one may exist.", "stages": [{"saddle_between": "the reactants' complex and the products' complex, by descents in DFT", "imaginary_mode_cm-1": "138i", "enthalpy_over_the_free_reactants_at_298_K_kJ_mol": {"ωB97M-V": -168.2, "PW6B95-D3(BJ)": -165.4, "PBE0-D3(BJ)": -158.5, "r²SCAN-D4": -169.5, "range": "11.0 kJ/mol, 7% of their mean size", "signs": "agree"}, "of_which_zero_point_kJ_mol": 10.5, "entropy_at_298_K_J_mol_K": -205.9, "parting": ["Ru–F 2.03 Å, order 0.41", "Si–N 2.10 Å, order 0.50"], "forming": ["Ru–N 2.01 Å, order 0.73", "Si–F 1.80 Å, order 0.62"], "charge_on_the_first_reactants_atoms_e": -0.12, "spin_on_them": 2.96, "structure_Å": "Ru 0.00 0.00 0.00; F -0.51 1.02 -1.44; F -1.70 0.15 0.72; F 0.79 1.41 0.82; F 0.47 -1.14 1.35; F -0.55 -1.62 -1.10; C 2.61 -1.31 -0.27; H 3.00 -0.70 0.56; H 2.16 -2.22 0.14; H 3.44 -1.59 -0.94; N 1.62 -0.54 -1.05; C 2.30 0.57 -1.74; H 3.02 0.15 -2.46; H 1.57 1.19 -2.28; H 2.84 1.20 -1.01; Si 0.65 -1.80 -2.43; H -0.29 -2.83 -2.97; H 1.92 -2.57 -2.42; H 0.59 -0.68 -3.40"}], "lowest_complexes_found": [{"what": "the products' complex", "enthalpy_over_the_free_reactants_at_298_K_kJ_mol": {"ωB97M-V": -256.1, "PW6B95-D3(BJ)": -247.6, "PBE0-D3(BJ)": -228.3, "r²SCAN-D4": -223.1, "range": "33.0 kJ/mol, 14% of their mean size", "signs": "agree"}, "entropy_at_298_K_J_mol_K": -153.9, "parting": ["Ru–F 2.15 Å, order 0.24", "Si–N 4.75 Å, order 0.00"], "forming": ["Ru–N 2.00 Å, order 0.71", "Si–F 1.68 Å, order 0.77"], "other_bonds_between_the_two": ["F–Si 2.56 Å, order 0.12"], "charge_on_the_first_reactants_atoms_e": -0.45, "spin_on_them": 2.14}, {"what": "the reactants' complex", "enthalpy_over_the_free_reactants_at_298_K_kJ_mol": {"ωB97M-V": -225.2, "PW6B95-D3(BJ)": -216.6, "PBE0-D3(BJ)": -212.8, "r²SCAN-D4": -221.9, "range": "12.4 kJ/mol, 6% of their mean size", "signs": "agree"}, "entropy_at_298_K_J_mol_K": -201.9, "parting": ["Ru–F 1.86 Å, order 0.81", "Si–N 1.82 Å, order 0.82"], "forming": ["Ru–N 2.13 Å, order 0.56", "Si–F 2.66 Å, order 0.08"], "charge_on_the_first_reactants_atoms_e": -0.27, "spin_on_them": 2.99}]}], "rates": {"whole_spin": "quartet", "°C": [100, 200, 300, 400], "log10_rate_constant_cm3_per_molecule_and_s": {"ωB97M-V": [-9.5, -9.5, -9.4, -9.4], "PW6B95-D3(BJ)": [-9.5, -9.5, -9.4, -9.4], "PBE0-D3(BJ)": [-9.5, -9.5, -9.4, -9.4], "r²SCAN-D4": [-9.5, -9.5, -9.4, -9.4], "range": [0.0, 0.0, 0.0, 0.0]}, "ωB97M-V_log10_chance_per_collision": [0.0, 0.0, 0.0, 0.0], "ωB97M-V_limited_at_300_°C_by": "the reactants' meeting, so this is only a ceiling, and the need to line up can make the real rate far lower", "ωB97M-V_tunnelling_factor_at_the_highest_saddle": [1.0, 1.0, 1.0, 1.0]}, "doubts": ["Some of these results are doubtful; see the notes after them."], "notes_on_the_results": {"doubts": ["The rate is the quartet path's, which the products in their lowest spins can reach only by a change of spin. That crossing wasn't calculated, and can make it far slower, unless they can first form in that spin at little cost.", "Its highest saddle lies below the free reactants in electronic energy, where transition-state theory overstates the rate. No barrier was sought on the way into the complex before it."]}, "run_times": ["search over shapes, conformers and spins, with the learned potential OrbMol-v2, 4 runs (5 to 14 atoms): 13 to 120 s each on 4 vCPUs (AMD EPYC, Intel Xeon).", "ωB97X-D3(BJ) relaxations and vibrations, and single points in four functionals, in PySCF (6 atoms): 4,537 s on 16 vCPUs (AMD EPYC).", "ωB97X-D3(BJ) relaxations and vibrations, and single points in four functionals, in PySCF, 2 runs (5 to 13 atoms): 30 to 245 s each on 4 vCPUs (AMD EPYC).", "ωB97X-D3(BJ) relaxations and vibrations, and single points in four functionals, in PySCF (14 atoms): 1,966 s on 8 vCPUs (AMD EPYC).", "search for a reaction's path, with the learned potential OrbMol-v2, 4 runs (19 atoms): 505 to 788 s each on 16 vCPUs (AMD EPYC, Intel Xeon).", "ωB97X-D3(BJ) saddle search and vibrations, and single points in four functionals, in PySCF, 2 runs (19 atoms): 6,441 to 15,731 s each on 16 vCPUs (AMD EPYC).", "ωB97X-D3(BJ) relaxation of a complex, its vibrations, and single points in four functionals, in PySCF, 2 runs (19 atoms): 2,305 to 3,161 s each on 16 vCPUs (AMD EPYC).", "CCSD(T) in a triple-zeta basis, and MP2 in that and a quadruple-zeta one, in PySCF (6 atoms): 1,750 s on 16 vCPUs (AMD EPYC).", "CCSD(T) in a triple-zeta basis, and MP2 in that and a quadruple-zeta one, in PySCF (13 atoms): 349 s on 8 vCPUs (AMD EPYC).", "CCSD(T) in a triple-zeta basis, and MP2 in that and a quadruple-zeta one, in PySCF (14 atoms): 17,551 s on 32 vCPUs (AMD EPYC).", "CCSD(T) in a triple-zeta basis, and MP2 in that and a quadruple-zeta one, in PySCF (5 atoms): 18 s on 4 vCPUs (AMD EPYC)."]}